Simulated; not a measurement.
{"formula": "LaMo6Te8", "space_group": "R-3", "property": "orbital make-up of the electronic states", "method": {"name": "r²SCAN+rVV10, with Löwdin's projections of the states", "program": "our DFT code", "known_error": "In our tests on 61 crystals, our DFT code and VASP agreed within 0.05 eV on a centre and 1 point on a share nine times in ten, but another choice of orbitals often changes a share by 10 to 60% of itself, and typically moves a centre by 0.1 eV, or by 0.3 for an early metal's d and 0.7 for a metal's p."}, "notes": ["Our DFT code projects the states on free atoms' orbitals, made orthogonal by Löwdin's method, and our own script averages over energy, so counts and shares are approximate.", "A shell's centre is the mean energy of the middle 80% of its filled states, over all its element's atoms, and its marks are the means around their 10% and 90% points. Its count includes its share of the bonds, so a formally empty shell has one too.", "Energies are from the Fermi level, and states are counted down to −12 eV, or −17 for La 5d, Mo 4d, Te 5s and Te 5p. A shell may have gaps between its marks, so its centre is a mean and needn't be a level. Weight in a distant band can pull a mark far out, and the centre too.", "Densities of states are of both spins, and are converged to about 5%, except beside narrow peaks and in dips. Those at the Fermi level are averaged over about 0.1 eV, so beside a steep edge they take in its tail.", "The rest of the states lies in shells that aren't named, such as most elements' outer s, or in no orbital, as between the atoms. Most metals' empty p shells aren't projected on, so their neighbours' counts and shares take in part of that weight.", "The d shell of La is wide enough to take in part of the neighbours' states, so its weight in the filled states and at the Fermi level can be too high.", "The f shell of La is empty in the free atom, so its count is mixed in from other states, and its weight in the filled states and at the Fermi level depends much on the projection.", "These states are calculated without spin–orbit coupling, which would split Te 5p."], "values": {"filled_shells": {"La 5d": {"electrons_per_atom": 1.9, "centre_eV": null, "lower_mark_eV": null, "upper_mark_eV": -0.9}, "La 4f": {"electrons_per_atom": 0.2, "centre_eV": -1.93, "lower_mark_eV": -4.6, "upper_mark_eV": -0.4}, "Mo 4d": {"electrons_per_atom": 5.3, "centre_eV": -2.43, "lower_mark_eV": -5.4, "upper_mark_eV": -0.8}, "Te 5s": {"electrons_per_atom": 1.7, "centre_eV": -11.6, "lower_mark_eV": -12.3, "upper_mark_eV": -8.7}, "Te 5p": {"electrons_per_atom": 4.3, "centre_eV": -3.24, "lower_mark_eV": -5.2, "upper_mark_eV": -1.1}}, "states_at_the_fermi_level_per_eV_per_atom": 0.63, "mean_states_per_eV_per_atom_in_ranges_from_the_fermi_level": {"−1.5 to 0 eV": 0.74, "−0.3 to 0 eV": 0.37, "0 to 0.3 eV": 0.24, "0 to 1.5 eV": 0.41}, "shares_at_the_fermi_level_percent": {"Mo 4d": 54, "Te 5p": 36, "La 5d": 3, "La 4f": 1, "Te 5s": 1, "the rest": 3}, "states_at_the_fermi_level_per_eV_per_atom_of_its_element": {"La 5d": 0.3, "La 4f": 0.13, "Mo 4d": 0.86, "Te 5s": 0.014, "Te 5p": 0.43}}, "structure": {"cell": {"a": 10.09, "c": 12.818}, "sites": [["La", "3a", 0, 0, 0], ["Mo", "18f", 0.0113, 0.1593, 0.4132], ["Te", "6c", 0, 0, 0.2417], ["Te", "18f", 0.0032, 0.6385, 0.7495]], "relaxed_in": "r²SCAN+rVV10", "starting_structure": "a guess, made by putting other elements into another crystal's structure, and relaxing or resizing it with learned potentials"}, "ground_state": {"method": "r²SCAN+rVV10", "program": "our DFT code", "energy_above_hull_meV_per_atom": 27, "magnetic_order": "none"}, "notes_on_the_results": {"notes": ["Part of La 5d lies far down, among the s bands, which pull its lower mark down to −10.0 eV, and can pull its centre too, which comes out at −3.72 eV, so neither is given as a value.", "Within 1.5 eV of the Fermi level the density of states, per eV and atom and averaged over about 0.1 eV, is highest (1.76) at the upper end of that range. Unaveraged, it is under 0.002, as in a gap or a very light band, from about +0.18 to +0.73 eV.", "The remaining notes are on the crystal's structure and ground state.", "The ground state's Fermi level lies about 0.2 eV below a gap of about 0.5 eV, with 1 hole between them for every 15 atoms."]}, "run_times": {"this_property": ["Our DFT code, r²SCAN+rVV10 single point with density of states (15 atoms, 5×5×5 k-mesh, 9×9×9 k-mesh for the density of states): 71 s on 16 vCPUs (Intel Xeon)."]}}